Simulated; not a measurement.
{"formula": "PdAgAu", "space_group": "C2", "property": "plasma frequency and Fermi velocity", "method": {"name": "r²SCAN", "program": "The DFT code and BoltzTraP2 26.3.1", "known_error": "In our tests on 28 metals, its plasma frequencies missed the measured ones by 13% in the median and were mostly too high, most of all in the magnets Fe and FeSn, at 1.7 and 2.6 times the measured."}, "notes": ["BoltzTraP2 interpolated the bands from 1567 irreducible k-points. The sums over the Fermi surface are at 300 K, without spin–orbit coupling. The plasma frequency is Drude's, unscreened. All electrons are taken to have one mean free path λ, which isn't calculated. Correlations that make electrons heavier are left out."], "values": {"plasma_frequency_eV": 6.12, "rms_fermi_velocity_1e5_m_per_s": 8.84, "resistivity_times_mean_free_path_1e-16_ohm_m2": 12.0, "lowest_plasma_frequency_eV": 5.94, "highest_plasma_frequency_eV": 6.31, "resistivity_times_mean_free_path_along_best_axis_1e-16_ohm_m2": 11.3, "resistivity_times_mean_free_path_along_worst_axis_1e-16_ohm_m2": 13.1}, "structure": {"cell": {"a": 4.947, "b": 8.574, "c": 4.95, "beta": 109.79}, "sites": [["Pd", "2a", 0, 0, 0], ["Pd", "2a", 0, 0.335, 0], ["Ag", "2b", 0, 0.1688, 0.5], ["Ag", "2b", 0, 0.5012, 0.5], ["Au", "2a", 0, 0.6681, 0], ["Au", "2b", 0, 0.8379, 0.5]], "relaxed_in": "r²SCAN", "starting_structure": "a guess, made by putting other elements into another crystal's structure, and relaxing or resizing it with learned potentials"}, "ground_state": {"method": "r²SCAN", "program": "dft", "energy_above_hull_meV_per_atom": 0, "magnetic_order": "none"}, "notes_on_the_results": {"notes": ["The plasma frequency is 6.31 eV at 2° from a, 6.09 along b and 5.94 at 2° from the normal to the ab plane, with a root mean square of 6.12. On their own k-mesh, these sums have 0.30 states per eV and atom at the Fermi level.", "The resistivity times λ is 11.3 × 10⁻¹⁶ Ω m² along a, 11.6 along b and 13.1 normal to the ab plane, with a harmonic mean of 12.0."]}, "run_times": {"this_property": ["r²SCAN single point with band energies, 6 runs (6 atoms, 8×8×8 k-mesh): from 18 s (bands at 222 k-points) to 45 s (bands at 784 k-points) on 16 vCPUs (AMD EPYC), summing to 2.8 min.", "BoltzTraP2, band interpolation and Boltzmann transport, 3 runs (6 atoms): from 11 s (4 bands, 222 irreducible k-points) to 24 s (5 bands, 1,567 irreducible k-points) on 4 vCPUs (AMD EPYC), summing to 49 s.", "Together these used 48 vCPU-minutes."]}}